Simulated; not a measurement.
{"formula": "Sc6CrO12", "space_group": "R-3", "property": "effective masses", "method": {"name": "r²SCAN without spin–orbit coupling or phonons, as the bare bands' conductivity masses, averaged over each edge's carriers at 300 K", "program": "The DFT code and BoltzTraP2 26.3.1"}, "notes": ["A carrier's mass is the harmonic mean over directions.", "The distance to the next band is the least at one k-point, among the states within 0.1 eV of the edge.", "Coordinates of k are in the reciprocal axes of the conventional cell."], "caution": "Some of these results are doubtful; see the notes after them.", "values": {"electron_mass_mₑ": 5.7, "electron_masses_by_direction_mₑ": {"in the ab plane": 11, "along c": 2.9}, "electron_density_of_states_mass_mₑ": 16, "effective_density_of_conduction_states_at_300_K_per_cm3": 1.6e+21, "conduction_bottom_at": "zone-boundary point k = (0.5, 0.5, 0)", "distance_to_the_next_conduction_band_eV": 0.0, "hole_mass_mₑ": 3.3, "hole_masses_by_direction_mₑ": {"in the ab plane": 4.3, "along c": 2.3}, "hole_density_of_states_mass_mₑ": 6.0, "effective_density_of_valence_states_at_300_K_per_cm3": 3.7e+20, "valence_top_at": "Γ", "distance_to_the_next_valence_band_eV": 0.07}, "structure": {"cell": {"a": 9.105, "c": 8.683}, "sites": [["Sc", "18f", 0.0392, 0.2549, 0.6417], ["Cr", "3a", 0, 0, 0], ["O", "18f", 0.0321, 0.1821, 0.8837], ["O", "18f", 0.0272, 0.2198, 0.3967]], "relaxed_in": "r²SCAN", "starting_structure": "a guess, made by putting other elements into a known structure and scaling its cell"}, "ground_state": {"method": "r²SCAN", "program": "dft", "energy_above_hull_meV_per_atom": 89, "magnetic_order": "none"}, "notes_on_the_results": {"notes": ["HSE06 puts the conduction bottom at zone-boundary point k = (0.5, 0, 0.5), so the electrons' masses may differ from these.", "The gap of these bands, 1.08 eV, is well under HSE06's with spin–orbit coupling, 1.92, but HSE06 can overstate the gaps of such compounds, so either may be the nearer.", "The remaining notes are on the crystal's structure and ground state.", "At its size, the gap in r²SCAN is typically 20 to 40% too narrow, by our tests, and can be under half the real one."], "on_the_method": {"known_error": "We have no test on bands as narrow as its electrons' and holes', whose masses depend strongly on the functional, and whose real carriers often hop as small polarons."}}, "run_times": {"this_property": ["r²SCAN single point with band energies, 5 runs (19 atoms, 54 k-points): from 5 s (bands at 50 k-points) to 24 s (bands at 320 k-points) on 16 vCPUs (AMD EPYC), summing to 84 s.", "BoltzTraP2, band interpolation and Boltzmann transport (19 atoms, 8 bands, 585 irreducible k-points): 8 s on 4 vCPUs (Intel Xeon).", "Together these used 23 vCPU-minutes."]}}